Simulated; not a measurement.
{"series": "Adsorption of H2S and the thiols, RSH, on amorphous Al₂O₃ with 7.2 OH per nm²", "what_changes": "the group R", "about": "These values are gathered from the members' own records, and the series may have further members that aren't given here. A pair of members is compared in the methods that have both. The methods disagree on it if two put it in opposite orders, each by more than any stated margin, and it's otherwise too close to tell if one is within that margin. Signs are counted likewise. A percentage is null where the mean size is within the margin. Agreement between methods doesn't show that they're right.", "quantities": [{"quantity": "adsorption energy, in eV", "methods_and_checks": ["Plane-wave PAW DFT, with one adsorbate in a periodic slab's cell. A learned potential proposed the poses, r²SCAN+rVV10 relaxed the best, and the other functionals took its lowest structure, which they relaxed again on metals and left as it was elsewhere, so another form may be lower in them. Each value is for the lowest structure found in which the adsorbate stays whole, counted from the clean slab and the free adsorbate, and is negative for binding. A member that reacted in every start, or in effect in its lowest structure, is missing. Reactions weren't searched for and no barrier was calculated, so a member with no remark on a lower product may be only metastable too. Members can also differ in their cell, as each one's coverage shows, and unlike surfaces in their slab's thickness and in how fully they're ended."], "members": [{"member": "H2S", "note": "0.9 per nm²; hydrogen-bonded; counted from a metastable form of the clean slab; its class is unchecked against measurements", "r²SCAN+rVV10": -0.62, "rev-vdW-DF2": -0.59, "RPBE-D3": -0.6, "HSE06-D3": -0.65, "ωB97M-V": -0.53}, {"member": "MeSH", "note": "0.9 per nm²; S bonded to the surface's Al at 2.56 Å; counted from a metastable form of the clean slab; its class is unchecked against measurements", "r²SCAN+rVV10": -0.8, "rev-vdW-DF2": -0.73, "RPBE-D3": -0.77, "HSE06-D3": -0.83, "ωB97M-V": -0.8}, {"member": "EtSH", "note": "0.9 per nm²; S bonded to the surface's Al at 2.56 Å; counted from a metastable form of the clean slab; its class is unchecked against measurements", "r²SCAN+rVV10": -0.85, "rev-vdW-DF2": -0.77, "RPBE-D3": -0.8, "HSE06-D3": -0.89, "ωB97M-V": -0.86}, {"member": "HexSH", "note": "0.5 per nm²; S bonded to the surface's Al at 2.57 Å; counted from a metastable form of the clean slab; its class is unchecked against measurements", "r²SCAN+rVV10": -1.09, "rev-vdW-DF2": -0.97, "RPBE-D3": -1.04, "HSE06-D3": -1.16, "ωB97M-V": -1.13}, {"member": "PhSH", "note": "0.9 per nm²; S partly bonded to the surface's Al at 2.67 Å; counted from a metastable form of the clean slab; its class is unchecked against measurements", "r²SCAN+rVV10": -1.07, "rev-vdW-DF2": -0.97, "RPBE-D3": -1.06, "HSE06-D3": -1.21, "ωB97M-V": -1.13}], "agreement": {"margin": 0.05, "all methods": {"on_each_member's_sign": {"agree": 5, "disagree": 0}, "on_each_pair's_order": {"agree": 8, "disagree": 0, "too_close_to_tell": 2}}, "rev-vdW-DF2 against r²SCAN+rVV10": {"on_each_member's_sign": {"agree": 5, "disagree": 0}, "on_each_pair's_order": {"agree": 8, "disagree": 0, "too_close_to_tell": 2}, "mean_difference": 0.08, "mean_absolute_difference_as_percent_of_the_mean_size": 9.0, "mean_absolute_difference_in_changes_between_members_as_percent_of_their_mean_size": 17.4}, "RPBE-D3 against r²SCAN+rVV10": {"on_each_member's_sign": {"agree": 5, "disagree": 0}, "on_each_pair's_order": {"agree": 8, "disagree": 0, "too_close_to_tell": 2}, "mean_difference": 0.032, "mean_absolute_difference_as_percent_of_the_mean_size": 3.6, "mean_absolute_difference_in_changes_between_members_as_percent_of_their_mean_size": 9.1}, "HSE06-D3 against r²SCAN+rVV10": {"on_each_member's_sign": {"agree": 5, "disagree": 0}, "on_each_pair's_order": {"agree": 8, "disagree": 0, "too_close_to_tell": 2}, "mean_difference": -0.062, "mean_absolute_difference_as_percent_of_the_mean_size": 7.0, "mean_absolute_difference_in_changes_between_members_as_percent_of_their_mean_size": 21.5}, "ωB97M-V against r²SCAN+rVV10": {"on_each_member's_sign": {"agree": 5, "disagree": 0}, "on_each_pair's_order": {"agree": 8, "disagree": 0, "too_close_to_tell": 2}, "mean_difference": -0.004, "mean_absolute_difference_as_percent_of_the_mean_size": 4.5, "mean_absolute_difference_in_changes_between_members_as_percent_of_their_mean_size": 28.1}}}]}